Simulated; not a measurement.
{"formula": "Fr3La(PO4)2", "space_group": "P-3m1", "property": "effective masses", "method": {"name": "r²SCAN without spin–orbit coupling or phonons, as the bare bands' conductivity masses, averaged over each edge's carriers at 300 K", "program": "The DFT code and BoltzTraP2 26.3.1"}, "notes": ["A carrier's mass is the harmonic mean over directions.", "The distance to the next band is the least at one k-point, among the states within 0.1 eV of the edge.", "The remaining notes are on the crystal's structure and ground state.", "Nearly all the compounds of Fr from which the hull is built are copies of like elements' compounds, so a missing competing phase is likelier than usual.", "The gap in r²SCAN is typically 20 to 30% too narrow, by our tests."], "caution": "Some of these results are doubtful; see the notes after them.", "structure": {"cell": {"a": 6.006, "c": 8.763}, "sites": [["Fr", "1a", 0, 0, 0], ["Fr", "2d", "1/3", "2/3", 0.2321], ["La", "1b", 0, 0, 0.5], ["P", "2d", "1/3", "2/3", 0.7142], ["O", "2d", "1/3", "2/3", 0.8882], ["O", "6i", 0.1927, 0.8073, 0.6536]], "relaxed_in": "r²SCAN", "starting_structure": "a guess, made by putting other elements into another crystal's structure, with its cell estimated from like compounds, by learned potentials and a fit to DFT's volumes"}, "values": {"electron_mass_mₑ": 0.44, "electron_masses_by_direction_mₑ": {"in the ab plane": 0.45, "along c": 0.44}, "electron_density_of_states_mass_mₑ": 0.43, "effective_density_of_conduction_states_at_300_K_per_cm3": 7e+18, "conduction_bottom_at": "Γ", "distance_to_the_next_conduction_band_eV": 0.25, "hole_mass_mₑ": 8.4, "hole_masses_by_direction_mₑ": {"in the ab plane": 9.0, "along c": 7.3}, "hole_density_of_states_mass_mₑ": 15, "effective_density_of_valence_states_at_300_K_per_cm3": 1.4e+21, "valence_top_at": "A", "distance_to_the_next_valence_band_eV": 0.0}, "ground_state": {"method": "r²SCAN", "program": "dft", "energy_above_hull_meV_per_atom": 0, "magnetic_order": "none"}, "notes_on_the_results": {"notes": ["Two bands meet at the valence top, to within 5 meV."], "on_the_method": {"known_error": "We have no test on bands as narrow as its holes', whose masses depend strongly on the functional, and whose real carriers often hop as small polarons, while in our tests the electrons' masses of 12 semiconductors were 8% off HSE06's."}}, "run_times": {"this_property": ["r²SCAN single point with band energies, 2 runs (14 atoms, 36 k-points): 15 s (bands at 26 k-points) and 17 s (bands at 31 k-points) on 4 vCPUs (Intel Xeon).", "r²SCAN single point with band energies, 3 runs (14 atoms, 36 k-points): from 19 s (bands at 157 k-points) to 39 s (bands at 320 k-points) on 16 vCPUs (Intel Xeon), summing to 87 s.", "BoltzTraP2, band interpolation and Boltzmann transport (14 atoms, 9 bands, 178 irreducible k-points): 6 s on 4 vCPUs (AMD EPYC).", "Together these used 26 vCPU-minutes."]}}